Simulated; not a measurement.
{"material": "Fddd Ag₂SO₄(001) on P-3m1 HfSe₂(0001)", "family": "junctions of semiconductors and insulators", "design": {"substrate": "HfSe2", "film": "Ag2SO4", "fit": 1}, "method": "One abrupt interface between two stoichiometric slabs in vacuum, at 0 K, with the film strained to the substrate. Indices are on the axes of each space group's standard setting. Each crystal was relaxed beforehand in r²SCAN+rVV10 in VASP. The learned potential PET-MAD ranked its faces and endings, and with D3 chose the arrangement, and but for magnetic metals and some other magnets set the film's thinning and inner displacements and each slab's far face, which DFT holds as they are. r²SCAN+rVV10 in our DFT code (PAW, 480 eV, dipole correction) relaxed up to 6 Å on each side of the interface, and the same atoms of each slab alone, for up to three pairs of endings. The values are those of the pair with the highest work of separation less the cost of its two cuts, which is the potential's less what the bare slabs gain in DFT. Band edges are those of the unstrained bulk crystals in HSE06, plus any spin–orbit shift from r²SCAN in VASP, lined up by the atoms' potentials in each slab's middle, and followed to the interface along any field there.", "check_against_measurements": {"summary": "The valence offsets were compared with published measurements on 103 pairs, whatever face was measured, and the conduction offsets on 40, many of them derived from measured gaps. They were 0.91 and 0.93 eV off (root mean square). Half of the valence offsets were within 0.38 eV, but 19 missed by over 1 eV, and the worst by 3.9 eV. Sorted afterwards, those with a face that is said to be made neutral by a partly filled plane, or with a warning of a field, did no better than predicting no change, and those with a gap of over 6 eV were about 1.2 eV off. The work and the dipole are unchecked. About a fifth of the library was added after this comparison: most of its magnets, ordered alloys and semimetals, every crystal of over 24 atoms, and those with Pr, Nd or a noble gas.", "properties": {"valence offset": {"bar": "missed, with a mean error in a change of 0.92 eV, against a bar of 0.35 and 1.76 for predicting no change", "least_change_taken_as_resolved": "0.95 eV"}, "conduction offset": {"bar": "missed, with a mean error in a change of 0.70 eV, against a bar of 0.35 and 1.42 for predicting no change", "least_change_taken_as_resolved": "0.95 eV"}}}, "known_limit": "Our DFT code often warns that a k-mesh, which is shifted off Γ, lacks the crystal's symmetry. For 107 bulk crystals with that warning, the HSE06 gaps were within 0.1 eV of VASP's. Its effect on the slabs is untested.", "warnings": ["Nothing tests how far the two crystals would react in time, or whether this interface could be grown. Other faces, endings or oxygen contents can give very different values."], "caution": "Some of these results are doubtful; see the notes after them.", "substrate": {"formula": "HfSe2", "space_group": "P-3m1", "lattice_lengths_A": [3.755, 3.755, 6.19], "face": "(0001)", "cells_in_the_ending": 1, "outer_planes_before_relaxing": "Se, Hf at 1.6 Å", "on_the_relaxed_bare_face": "each element's outermost atom lies at a depth of 0.0 Å for Se and 1.6 Å for Hf", "hse06_gap_eV": 1.0, "r2scan_rvv10_gap_without_spin_orbit_coupling_eV": 0.78, "spin_orbit_coupling_included": true, "bare_ionisation_energy_eV": 5.87, "bare_electron_affinity_eV": 4.87}, "film": {"formula": "Ag2SO4", "space_group": "Fddd", "lattice_lengths_A": [5.774, 10.155, 12.617], "face": "(001)", "cells_in_the_ending": 1, "outer_planes_before_relaxing": "O₂, Ag₂S at 0.9 Å, O₂ at 1.7 Å", "on_the_relaxed_bare_face": "each element's outermost atom lies at a depth of 0.0 Å for O, 0.9 Å for S and 1.0 Å for Ag", "note": "The lattice lengths are the unstrained crystal's, and the bare levels the strained film's.", "hse06_gap_eV": 3.16, "r2scan_rvv10_gap_without_spin_orbit_coupling_eV": 1.77, "spin_orbit_coupling_included": true, "bare_ionisation_energy_eV": 7.25, "bare_electron_affinity_eV": 4.09}, "fit": "3 cells of Ag₂SO₄(001) on 7 of HfSe₂(0001), with [310] along [5-4-10], in 85.5 Å² and 210 atoms; the film is strained by −0.7% and −2.2% in the plane and +1.8% along its normal", "values": {"valence_offset_eV": -0.79, "conduction_offset_eV": 1.38, "work_of_separation_J_per_m2": 0.35, "shortest_distance_across_A": 2.9, "interface_dipole_eV": 0.59, "alignment": "straddling (type I), with the lower conduction edge in HfSe₂ and the higher valence edge in HfSe₂"}, "standard_errors": {}, "definitions": {"valence_offset_eV": "The film's valence edge less the substrate's.", "conduction_offset_eV": "The film's conduction edge less the substrate's.", "work_of_separation_J_per_m2": "The energy to part the interface into two relaxed slabs, with the film still strained.", "shortest_distance_across_A": "The shortest distance between an atom of the substrate and one of the film.", "interface_dipole_eV": "How far joining raises the film's levels against the substrate's, from where a common vacuum level puts them."}, "search": ["the learned potential PET-MAD, with D3's dispersion, relaxed 32 placings, and has a work of separation of 0.33 J/m² for this one", "HfSe₂ ends, before relaxing and in one cell of its face, in Se, Hf at 1.6 Å", "Ag₂SO₄ ends, before relaxing and in one cell of its face, in O₂, Ag₂S at 0.9 Å, O₂ at 1.7 Å"], "other_endings": [], "bonding": "shortest distance across 2.90 Å (O–Se, the film's atom first); contacts within 1.17 times their covalent radii and 0.7 Å of both atoms' shortest: Ag–Se 2.3 per nm² at 3.05–3.07 Å", "structure": {"cell_A": [[-1.877, 9.755, 0.0], [-7.51, -6.503, 0.0], [0.0, 0.0, 56.0]], "symbols": "Se Hf Se Se Hf Se Se Hf Se Se Hf Se Se Hf Se Se Hf Se Se Hf Se Se Hf Se Se Hf Se Se Hf Se Se Hf Se Se Hf Se Se Hf Se Se Hf Se Se Hf Se Se Hf Se Se Hf Se Se Hf Se Se Hf Se Se Hf Se Se Hf Se Se Hf Se Se Hf Se Se Hf Se Se Hf Se Se Hf Se Se Hf Se Se Hf Se O O Ag Ag S O O O O Ag Ag S O O O O Ag Ag S O O O O Ag Ag S O O O O Ag Ag S O O O O Ag Ag S O O O O Ag Ag S O O O O Ag Ag S O O O O Ag Ag S O O O O Ag Ag S O O O O Ag Ag S O O O O Ag Ag S O O O O Ag Ag S O O O O Ag Ag S O O O O Ag Ag S O O O O Ag Ag S O O O O Ag Ag S O O O O Ag Ag S O O", "substrate_atoms": 84, "positions_from_the_learned_potential_A": [[-3.76, -2.17, 6.91], [-5.64, -3.26, 8.47], [-5.63, -1.08, 10.02], [-3.75, -2.17, 13.13], [-5.63, -3.25, 14.68], [-5.63, -1.08, 16.24], [-3.75, -2.17, 19.32], [-5.63, -3.25, 20.87], [-5.63, -1.08, 22.43], [-3.76, -2.22, 25.56], [-5.62, -3.27, 27.16], [-5.64, -1.07, 28.65], [-5.63, 1.08, 6.91], [-7.51, -0.01, 8.47], [-7.51, 2.17, 10.02], [-5.63, 1.08, 13.13], [-7.51, -0.0, 14.68], [-7.51, 2.17, 16.24], [-5.63, 1.08, 19.32], [-7.51, -0.0, 20.87], [-7.51, 2.17, 22.43], [-5.57, 1.05, 25.5], [-7.49, -0.04, 27.01], [-7.49, 2.1, 28.53], [-1.88, 1.08, 6.91], [-3.76, -0.01, 8.47], [-3.76, 2.17, 10.02], [-1.88, 1.08, 13.13], [-3.75, -0.0, 14.68], [-3.75, 2.17, 16.24], [-1.88, 1.08, 19.32], [-3.75, -0.0, 20.87], [-3.75, 2.17, 22.43], [-1.86, 1.08, 25.54], [-3.71, -0.05, 27.09], [-3.75, 2.12, 28.67], [-3.76, 4.33, 6.91], [-5.64, 3.25, 8.47], [-5.63, 5.42, 10.02], [-3.75, 4.34, 13.13], [-5.63, 3.25, 14.68], [-5.63, 5.42, 16.24], [-3.75, 4.34, 19.32], [-5.63, 3.25, 20.87], [-5.63, 5.42, 22.43], [-3.71, 4.29, 25.55], [-5.61, 3.2, 27.07], [-5.59, 5.38, 28.68], [-7.51, 4.33, 6.91], [-1.88, 9.75, 8.47], [-7.51, -4.33, 10.02], [-7.51, 4.34, 13.13], [0.0, 0.0, 14.68], [-7.51, -4.34, 16.24], [-7.51, 4.34, 19.32], [0.0, 0.0, 20.87], [-7.51, -4.34, 22.43], [-7.47, 4.35, 25.55], [-9.36, 3.2, 27.03], [-7.49, -4.42, 28.71], [-7.51, -2.17, 6.91], [-1.88, 3.25, 8.47], [-1.88, 5.42, 10.02], [-7.51, -2.17, 13.13], [-1.88, 3.25, 14.68], [-1.88, 5.42, 16.24], [-7.51, -2.17, 19.32], [-1.88, 3.25, 20.87], [-1.88, 5.42, 22.43], [-7.48, -2.26, 25.55], [-1.86, 3.23, 27.15], [-1.84, 5.43, 28.62], [-1.88, 7.59, 6.91], [-3.76, 6.5, 8.47], [-1.88, -1.08, 10.02], [-1.88, 7.59, 13.13], [-3.75, 6.5, 14.68], [-1.88, -1.08, 16.24], [-1.88, 7.59, 19.32], [-3.75, 6.5, 20.87], [-1.88, -1.08, 22.43], [-1.87, 7.55, 25.47], [-3.72, 6.48, 27.07], [-1.82, -1.11, 28.61], [-7.17, -1.75, 49.09], [-4.77, -2.18, 49.07], [-4.77, 6.74, 48.08], [-1.55, 5.56, 48.09], [-5.98, -1.97, 48.24], [-5.76, -0.78, 47.36], [-6.22, -3.19, 47.38], [-3.37, -2.63, 45.69], [-1.1, 5.19, 45.7], [-6.31, -0.43, 44.96], [-5.67, -3.52, 44.97], [-1.3, 3.99, 44.84], [-7.61, -2.69, 43.98], [-4.37, -1.26, 43.98], [-5.31, -3.97, 42.51], [-6.67, 0.03, 42.5], [-4.69, -0.83, 41.61], [-7.3, -3.12, 41.62], [-7.87, 0.19, 41.65], [-3.93, -2.94, 40.79], [-8.07, -1.01, 40.79], [-5.25, -0.47, 39.27], [-6.74, -3.49, 39.28], [-4.48, -2.58, 38.45], [-7.5, -1.37, 38.46], [-3.18, 6.16, 38.41], [-1.98, 5.99, 37.56], [-4.37, 6.33, 37.55], [-7.15, -2.04, 36.08], [-4.73, -1.95, 36.05], [-4.72, 6.57, 35.15], [-1.63, 5.51, 35.24], [-5.94, -1.96, 35.19], [-6.0, -0.74, 34.36], [-5.93, -3.15, 34.29], [-3.17, -1.46, 33.53], [-1.43, 5.21, 32.91], [-6.32, -0.34, 31.82], [-5.71, -3.64, 31.82], [-1.32, 4.02, 32.03], [-7.62, -2.3, 31.17], [-4.45, -1.71, 31.47], [-1.54, -0.67, 49.09], [-8.53, 2.16, 49.07], [-6.65, 1.32, 48.08], [-3.43, 0.14, 48.09], [-2.22, 8.87, 48.24], [-0.12, 0.31, 47.36], [-2.46, 7.65, 47.38], [-7.13, 1.7, 45.69], [-2.98, -0.23, 45.7], [-0.68, 0.66, 44.96], [-1.92, 7.32, 44.97], [-3.18, -1.43, 44.84], [-1.98, -1.6, 43.98], [-8.12, 3.08, 43.98], [-1.56, 6.87, 42.51], [-1.04, 1.11, 42.5], [-8.44, 3.5, 41.61], [-3.54, 7.72, 41.62], [-2.24, 1.28, 41.65], [-7.68, 1.39, 40.79], [-2.43, 0.08, 40.79], [-7.13, -5.89, 39.27], [-2.98, 7.35, 39.28], [-8.23, 1.75, 38.45], [-1.87, -0.29, 38.46], [-5.05, 0.74, 38.41], [-3.85, 0.57, 37.56], [-6.25, 0.91, 37.55], [-1.6, -0.93, 36.07], [-8.57, 2.47, 36.07], [-6.74, 1.25, 35.24], [-3.46, 0.27, 35.16], [-2.28, 8.85, 35.2], [-0.45, 0.25, 34.27], [-2.19, 7.61, 34.4], [-6.76, 1.69, 32.87], [-2.65, -0.1, 31.59], [-0.52, 1.0, 31.57], [-1.73, 7.26, 31.94], [-3.11, -1.43, 32.07], [-4.05, 7.28, 31.56], [-8.23, 2.74, 31.29], [-5.29, 3.67, 49.09], [-2.9, 3.24, 49.07], [-1.02, 2.4, 48.08], [-7.18, 4.47, 48.09], [-4.1, 3.45, 48.24], [-3.88, 4.64, 47.36], [-4.34, 2.23, 47.38], [-1.5, 2.79, 45.69], [-6.74, 4.11, 45.7], [-4.44, 4.99, 44.96], [-3.8, 1.9, 44.97], [-6.93, 2.91, 44.84], [-5.73, 2.73, 43.98], [-2.49, 4.16, 43.98], [-3.43, 1.45, 42.51], [-4.79, 5.44, 42.5], [-2.81, 4.59, 41.61], [-5.42, 2.3, 41.62], [-5.99, 5.61, 41.65], [-2.05, 2.48, 40.79], [-6.19, 4.41, 40.79], [-3.37, 4.95, 39.27], [-4.86, 1.93, 39.28], [-2.6, 2.84, 38.45], [-5.63, 4.04, 38.46], [-6.93, -4.68, 38.41], [-5.73, -4.85, 37.56], [-0.61, 1.99, 37.55], [-5.36, 3.37, 35.93], [-2.95, 3.46, 35.94], [-0.94, 2.36, 35.19], [-7.34, 4.53, 35.23], [-4.15, 3.41, 35.06], [-4.19, 4.6, 34.16], [-4.11, 2.2, 34.19], [-1.15, 2.79, 32.84], [-7.03, 4.12, 32.88], [-4.66, 5.1, 31.41], [-3.89, 1.8, 31.68], [-6.96, 2.9, 32.04], [-5.81, 3.04, 31.11], [-2.54, 3.88, 31.21]], "relaxed_positions_A": [[-3.76, -2.17, 6.91], [-5.64, -3.26, 8.47], [-5.63, -1.08, 10.02], [-3.75, -2.17, 13.13], [-5.63, -3.25, 14.68], [-5.63, -1.08, 16.24], [-3.75, -2.17, 19.32], [-5.63, -3.25, 20.87], [-5.63, -1.08, 22.43], [-3.74, -2.22, 25.56], [-5.6, -3.28, 27.16], [-5.63, -1.08, 28.64], [-5.63, 1.08, 6.91], [-7.51, -0.01, 8.47], [-7.51, 2.17, 10.02], [-5.63, 1.08, 13.13], [-7.51, 0.0, 14.68], [-7.51, 2.17, 16.24], [-5.63, 1.08, 19.32], [-7.51, 0.0, 20.87], [-7.51, 2.17, 22.43], [-5.56, 1.06, 25.5], [-7.47, -0.04, 26.99], [-7.48, 2.09, 28.55], [-1.88, 1.08, 6.91], [-3.76, -0.01, 8.47], [-3.76, 2.17, 10.02], [-1.88, 1.08, 13.13], [-3.75, 0.0, 14.68], [-3.75, 2.17, 16.24], [-1.88, 1.08, 19.32], [-3.75, 0.0, 20.87], [-3.75, 2.17, 22.43], [-1.85, 1.07, 25.54], [-3.71, -0.05, 27.09], [-3.73, 2.11, 28.67], [-3.76, 4.33, 6.91], [-5.64, 3.25, 8.47], [-5.63, 5.42, 10.02], [-3.75, 4.34, 13.13], [-5.63, 3.25, 14.68], [-5.63, 5.42, 16.24], [-3.75, 4.34, 19.32], [-5.63, 3.25, 20.87], [-5.63, 5.42, 22.43], [-3.71, 4.29, 25.56], [-5.6, 3.2, 27.09], [-5.58, 5.38, 28.69], [-7.51, 4.33, 6.91], [-1.88, 9.75, 8.47], [-7.51, -4.33, 10.02], [-7.51, 4.34, 13.13], [0.0, 0.0, 14.68], [-7.51, -4.34, 16.24], [-7.51, 4.34, 19.32], [0.0, 0.0, 20.87], [-7.51, -4.34, 22.43], [-7.46, 4.33, 25.55], [-9.35, 3.2, 27.04], [-7.48, -4.42, 28.7], [-7.51, -2.17, 6.91], [-1.88, 3.25, 8.47], [-1.88, 5.42, 10.02], [-7.51, -2.17, 13.13], [-1.88, 3.25, 14.68], [-1.88, 5.42, 16.24], [-7.51, -2.17, 19.32], [-1.88, 3.25, 20.87], [-1.88, 5.42, 22.43], [-7.47, -2.26, 25.54], [-1.84, 3.22, 27.14], [-1.82, 5.43, 28.62], [-1.88, 7.59, 6.91], [-3.76, 6.5, 8.47], [-1.88, -1.08, 10.02], [-1.88, 7.59, 13.13], [-3.75, 6.5, 14.68], [-1.88, -1.08, 16.24], [-1.88, 7.59, 19.32], [-3.75, 6.5, 20.87], [-1.88, -1.08, 22.43], [-1.87, 7.55, 25.47], [-3.71, 6.47, 27.08], [-1.82, -1.12, 28.62], [-7.19, -1.75, 49.04], [-4.79, -2.17, 49.03], [-4.79, 6.75, 48.03], [-1.57, 5.57, 48.04], [-6.0, -1.97, 48.2], [-5.77, -0.77, 47.32], [-6.23, -3.18, 47.34], [-3.39, -2.62, 45.65], [-1.12, 5.2, 45.66], [-6.33, -0.42, 44.91], [-5.69, -3.51, 44.93], [-1.32, 4.0, 44.8], [-7.63, -2.68, 43.94], [-4.39, -1.25, 43.94], [-5.33, -3.96, 42.47], [-6.69, 0.03, 42.46], [-4.7, -0.82, 41.57], [-7.31, -3.11, 41.57], [-7.89, 0.2, 41.61], [-3.94, -2.94, 40.75], [-8.09, -1.0, 40.75], [-5.27, -0.46, 39.23], [-6.76, -3.48, 39.24], [-4.5, -2.57, 38.41], [-7.52, -1.37, 38.41], [-3.19, 6.16, 38.37], [-1.99, 5.99, 37.52], [-4.39, 6.34, 37.51], [-7.16, -2.03, 36.05], [-4.74, -1.95, 36.03], [-4.69, 6.6, 35.14], [-1.63, 5.52, 35.21], [-5.96, -1.95, 35.17], [-6.01, -0.72, 34.34], [-5.95, -3.13, 34.26], [-3.21, -1.46, 33.5], [-1.41, 5.25, 32.87], [-6.34, -0.35, 31.89], [-5.76, -3.67, 31.85], [-1.33, 4.04, 32.01], [-7.62, -2.33, 31.16], [-4.5, -1.72, 31.45], [-1.56, -0.66, 49.04], [-8.55, 2.16, 49.03], [-6.67, 1.33, 48.03], [-3.45, 0.15, 48.04], [-2.24, 8.87, 48.2], [-0.14, 0.32, 47.32], [-2.48, 7.66, 47.34], [-7.15, 1.71, 45.65], [-3.0, -0.22, 45.66], [-0.7, 0.66, 44.91], [-1.94, 7.33, 44.93], [-3.19, -1.42, 44.8], [-1.99, -1.59, 43.94], [-8.14, 3.08, 43.94], [-1.57, 6.88, 42.47], [-1.06, 1.12, 42.46], [-8.46, 3.51, 41.57], [-3.56, 7.73, 41.57], [-2.26, 1.29, 41.61], [-7.7, 1.4, 40.75], [-2.45, 0.09, 40.75], [-7.15, -5.88, 39.23], [-3.0, 7.36, 39.24], [-8.25, 1.76, 38.41], [-1.89, -0.28, 38.41], [-5.07, 0.74, 38.37], [-3.87, 0.57, 37.52], [-6.27, 0.92, 37.51], [-1.62, -0.89, 36.04], [-8.59, 2.44, 36.06], [-6.66, 1.33, 35.22], [-3.53, 0.27, 35.14], [-2.29, 8.86, 35.18], [-0.43, 0.27, 34.25], [-2.24, 7.62, 34.36], [-6.82, 1.68, 32.86], [-2.69, -0.11, 31.55], [-0.56, 0.93, 31.78], [-1.8, 7.34, 31.94], [-3.16, -1.44, 32.03], [-4.1, 7.27, 31.53], [-8.23, 2.8, 31.26], [-5.31, 3.67, 49.04], [-2.91, 3.25, 49.03], [-1.03, 2.41, 48.03], [-7.2, 4.48, 48.04], [-4.12, 3.45, 48.2], [-3.9, 4.65, 47.32], [-4.36, 2.24, 47.34], [-1.51, 2.8, 45.65], [-6.76, 4.11, 45.66], [-4.46, 5.0, 44.91], [-3.81, 1.91, 44.93], [-6.95, 2.91, 44.8], [-5.75, 2.74, 43.94], [-2.51, 4.17, 43.94], [-3.45, 1.46, 42.47], [-4.81, 5.45, 42.46], [-2.83, 4.59, 41.57], [-5.44, 2.31, 41.57], [-6.01, 5.62, 41.61], [-2.07, 2.48, 40.75], [-6.21, 4.42, 40.75], [-3.39, 4.96, 39.23], [-4.88, 1.94, 39.24], [-2.62, 2.85, 38.41], [-5.65, 4.05, 38.41], [-6.95, -4.68, 38.37], [-5.75, -4.85, 37.52], [-0.63, 2.0, 37.51], [-5.35, 3.42, 35.89], [-2.94, 3.46, 35.89], [-0.9, 2.39, 35.18], [-7.38, 4.53, 35.21], [-4.15, 3.44, 35.02], [-4.16, 4.63, 34.12], [-4.14, 2.23, 34.14], [-1.21, 2.82, 32.86], [-6.99, 4.12, 32.88], [-4.66, 5.07, 31.6], [-3.85, 1.83, 31.7], [-6.95, 2.91, 32.03], [-5.8, 3.01, 31.1], [-2.55, 3.91, 31.18]], "largest_force_eV_per_A": 0.065}, "notes_on_the_results": {"warnings": ["Alone, the slab of Ag₂SO₄ carries a field, by which its bare levels were moved 0.13 eV.", "The joined cell has rearranged, moving an atom of O in Ag₂SO₄ by 1.4 Å, and another search could end elsewhere.", "Alone, the slab of Ag₂SO₄ has rearranged, moving an atom of O by 1.5 Å, much as in the joined cell. Its bare levels are that slab's, and the work is measured against it."]}, "run_times": ["structure search with the learned potential PET-MAD and D3 (210 atoms): 975 s on 16 vCPUs (AMD EPYC).", "r²SCAN+rVV10 potentials and edges of a bulk crystal in our DFT code, 2 runs (3 to 14 atoms): 3 to 7 s each on 16 vCPUs (AMD EPYC).", "HSE06 band edges of a bulk crystal in our DFT code, 2 runs (3 to 14 atoms): 6 to 24 s each on 16 vCPUs (AMD EPYC).", "r²SCAN+rVV10 relaxation of a slab in our DFT code, 3 runs (84 to 210 atoms): 75 to 1,228 s each on 16 vCPUs (AMD EPYC).", "r²SCAN+rVV10 single point of a slab in our DFT code (210 atoms): 484 s on 60 vCPUs (Intel Xeon).", "r²SCAN+rVV10 single point of a slab in our DFT code, 2 runs (84 to 126 atoms): 207 to 263 s each on 16 vCPUs (Intel Xeon)."]}